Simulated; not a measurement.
{"reaction": "Rh(C2H4)2(acac) + H2O → RhH(C2H4)2(acac)(OH)", "what": "Oxidative addition in the gas: the metal inserts into the O–H bond of H2O.", "abbreviations": {"acac": "acetylacetonate, C5H7O2"}, "about": "One reaction of two uncharged molecules in the gas. The first is a precursor for atomic layer or chemical vapour deposition, a fragment of one or the product of its earlier exchanges, and the other a co-reactant, etchant, by-product or radical that it may meet. Such reactions run where doses overlap, and are only analogues of those on a surface. The reaction was listed by rule, so the same pair may react faster in another way, and its molecules may never have been made. Each is taken as a monomer, though some, such as BH3 and many of Al's, dimerise. Formulas show which atoms are joined, and no multiple bonds.", "method": {"program": "PySCF 2.15.1, in Gaussian basis sets with density fitting. Elements beyond Kr have scalar-relativistic core potentials, and lighter ones no relativity.", "search": "The learned potential OrbMol-v2 searched each molecule's shapes, conformers and spins. It sought the path from random guesses with the bonds half made, and by drawing the free molecules together, and followed each saddle down on both sides. Isomers of one complex are taken to interconvert freely.", "structures": "The lowest few forms of each molecule and the lowest path's saddles were relaxed in ωB97X-D3(BJ), in def2-TZVP with def2-SVP on C and H. So were that path's intermediates, and the reactants' complex and the deepest one where the potential binds them by over 34 kJ/mol, in one whole spin. That functional also gave the harmonic vibrations (by finite differences), the dipoles, the Mayer bond orders and the Hirshfeld charges, whose free atoms are spherical, spin-restricted Hartree–Fock ones.", "energies": "Single points on those structures in def2-TZVPD, with no counterpoise correction. ωB97M-V is the main method, and each molecule has the spin that is lowest in it. Open shells are unrestricted, and so is a singlet saddle, pair's complex or molecule with a partly filled d shell, where ωB97X-D3(BJ) finds that lower. Those states were tested for stability only in that functional, from which the others start. The d⁰ molecules of Cr, Ru and Os were tested too, unless a doubt says otherwise, but are taken as open shells only where all four functionals prefer that by 8 kJ/mol or more, since exact exchange favours it. Other singlet molecules are restricted and untested. r²SCAN has no exact exchange, and usually puts barriers too low. Spin–orbit coupling is left out, but for the levels of free O, OH and halogen atoms, which are from separate first-order PBE0 runs in our DFT code.", "thermal_terms": "Ideal gases at 1 bar, of rigid rotors with unscaled harmonic vibrations, each in one conformer. The entropy of modes under about 100 cm⁻¹ is damped by Grimme's formula. All the methods share these terms.", "rates": "Transition-state theory from the free reactants over each saddle, with Eckart's tunnelling. That is in series with their meeting, as hard spheres 5 Å across, and with the products' parting, by detailed balance with such a meeting (or for a single product, with its falling apart at kT/h). They're forward rates, in the limit of high pressure, with any complex in a steady state. An error of 10 kJ/mol changes one eightfold at 300 °C. The shared entropies' error can be tenfold too, and isn't in the spread."}, "known_errors": ["Against measurements on small molecules, ωB97M-V missed three of our five marks. Its reaction enthalpies are off by 7 kJ/mol on average (8%) in 27 cases with no transition metal, which passed, and by 20 (24%) in 14 with one, which missed. Its 16 rates of abstraction are off threefold on average, which passed. Its 12 other rates are off twentyfold, and their changes between like cases by 106%, which missed. The worst are its only two of transition metals: Ti(NMe2)4 with NH3 is ten million times too slow, for no known reason, and Fe(CO)4 with H2, which changes spin, 20,000 times too fast. Its 20 activation energies are off by 7 kJ/mol (42%), which missed. In that order CCSD(T), which lacks that Ti case, is off by 6%, 16%, elevenfold, eightfold and 21%. Four more cases have no calculated rate. Nearly all the rates are of silanes and germanes, and none is of Mo, W, Ru, Rh or Ir, nor of an exchange between centres, a silylation, an addition to an oxo or a transfer of O.", "In 47 random cases with a rate, most of them small, a separate search from other random starts gave one over ten times higher in 1 (2%), by 300,000 times, and over ten times lower in 2.", "DFT refines only the potential's lowest saddle for a stage, unless that fails. "], "molecules": {"Rh(C2H4)2(acac)": {"spin": "singlet", "charges_e": ["Rh +0.36"], "dipole_D": 1.29, "symmetry_number": 2}, "H2O": {"spin": "singlet", "reacting_bonds": ["O–H 0.96 Å, order 1.00"], "dipole_D": 2.05, "symmetry_number": 2}, "RhH(C2H4)2(acac)(OH)": {"search": "This form is from a further search, which started from a minimum that was met in seeking a path to it. It's 8 kJ/mol under the first search's in ωB97M-V, from which the path was sought.", "spin": "singlet", "reacting_bonds": ["Rh–O 1.97 Å, order 0.91", "Rh–H 1.55 Å, order 0.72"], "charges_e": ["Rh +0.46"], "dipole_D": 3.49, "symmetry_number": 1}}, "the_parted_bond_in_the_product": "O–H 2.46 Å, order 0.00", "reaction_enthalpy_at_298_K_kJ_mol": {"ωB97M-V": 90.2, "PW6B95-D3(BJ)": 104.0, "PBE0-D3(BJ)": 102.3, "r²SCAN-D4": 80.8, "range": "23.2 kJ/mol, 25% of their mean size", "signs": "agree"}, "of_which_zero_point_kJ_mol": 1.5, "reaction_entropy_at_298_K_J_mol_K": -139.2, "ωB97M-V_reaction_free_energy_at_1_bar_kJ_mol": {"100 °C": 142.3, "200 °C": 156.3, "300 °C": 170.0, "400 °C": 183.6}, "paths": [{"whole_spin": "singlet", "tries": 200, "path": "The lowest found. A lower one may exist.", "stages": [{"imaginary_mode_cm-1": "1409i", "enthalpy_over_the_free_reactants_at_298_K_kJ_mol": {"ωB97M-V": 157.5, "PW6B95-D3(BJ)": 164.8, "PBE0-D3(BJ)": 155.3, "r²SCAN-D4": 137.6, "range": "27.2 kJ/mol, 18% of their mean size", "signs": "agree"}, "of_which_zero_point_kJ_mol": -4.1, "entropy_at_298_K_J_mol_K": -146.6, "parting": ["O–H 1.42 Å, order 0.29"], "forming": ["Rh–O 2.04 Å, order 0.63", "Rh–H 1.73 Å, order 0.28"], "other_bonds_between_the_two": ["C–H 1.42 Å, order 0.41"], "charge_on_the_first_reactants_atoms_e": 0.13, "structure_Å": "Rh 0.00 0.00 0.00; C -0.14 -1.83 1.32; H -1.15 -1.77 1.73; H 0.07 -2.67 0.64; C 0.87 -1.05 1.81; H 0.69 -0.37 2.65; H 1.91 -1.24 1.55; C 1.05 1.88 -0.05; H 0.86 2.79 0.54; H 2.12 1.65 -0.11; C 0.21 1.64 -1.21; H -0.69 2.26 -1.32; H 0.68 1.36 -2.16; C -2.65 -2.31 -2.60; H -3.26 -2.77 -1.82; H -3.22 -1.47 -3.02; H -2.44 -3.03 -3.40; C -1.38 -1.76 -1.98; O -1.56 -0.96 -1.02; C -0.13 -2.19 -2.49; H -0.15 -2.90 -3.31; C 1.14 -1.76 -2.06; C 2.37 -2.31 -2.75; H 3.01 -2.80 -2.00; H 2.94 -1.48 -3.18; H 2.12 -3.03 -3.54; O 1.40 -0.92 -1.13; O -1.11 1.06 1.34; H 0.22 1.39 0.99; H -1.75 1.60 0.85"}]}], "rates": {"°C": [100, 200, 300, 400], "log10_rate_constant_cm3_per_molecule_and_s": {"ωB97M-V": [-35.4, -30.9, -27.8, -25.6], "PW6B95-D3(BJ)": [-36.5, -31.7, -28.5, -26.1], "PBE0-D3(BJ)": [-35.2, -30.6, -27.6, -25.4], "r²SCAN-D4": [-32.7, -28.7, -26.0, -24.0], "range": [3.8, 3.0, 2.5, 2.1]}, "ωB97M-V_log10_chance_per_collision": [-26.2, -21.6, -18.6, -16.4], "ωB97M-V_limited_at_300_°C_by": "a saddle", "ωB97M-V_tunnelling_factor_at_the_highest_saddle": [4.6, 2.4, 1.8, 1.5]}, "doubts": ["A single product has to lose its energy in collisions, so at a reactor's low pressure the rate can be far lower, or the product may fall apart in another way."], "run_times": ["search over shapes, conformers and spins, with the learned potential OrbMol-v2, 2 runs (27 to 30 atoms): 146 to 325 s each on 16 vCPUs (AMD EPYC).", "ωB97X-D3(BJ) relaxations and vibrations, and single points in four functionals, in PySCF, 3 runs (27 to 30 atoms): 2,553 to 6,491 s each on 16 vCPUs (AMD EPYC, Intel Xeon).", "search over shapes, conformers and spins, with the learned potential OrbMol-v2 (3 atoms): 13 s on 4 vCPUs (Intel Xeon).", "ωB97X-D3(BJ) relaxations and vibrations, and single points in four functionals, in PySCF (3 atoms): 18 s on 4 vCPUs (AMD EPYC).", "search for a reaction's path, with the learned potential OrbMol-v2, 2 runs (30 atoms): 1,997 to 2,029 s each on 16 vCPUs (AMD EPYC).", "ωB97X-D3(BJ) saddle search and vibrations, and single points in four functionals, in PySCF (30 atoms): 3,994 s on 16 vCPUs (Intel Xeon)."]}